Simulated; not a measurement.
{"formula": "WNi2Pt", "space_group": "Pnma", "property": "orbital make-up of the electronic states", "method": {"name": "r²SCAN, with Löwdin's projections of the states", "program": "our DFT code", "known_error": "In our tests on 61 crystals, our DFT code and VASP agreed within 0.05 eV on a centre and 1 point on a share nine times in ten, but another choice of orbitals often changes a share by 10 to 60% of itself, and typically moves a centre by 0.1 eV, or by 0.3 for an early metal's d and 0.7 for a metal's p."}, "notes": ["Our DFT code projects the states on free atoms' orbitals, made orthogonal by Löwdin's method, and our own script averages over energy, so counts and shares are approximate.", "A shell's centre is the mean energy of the middle 80% of its filled states, over all its element's atoms, and its marks are the means around their 10% and 90% points. Its count includes its share of the bonds, so a formally empty shell has one too.", "Energies are from the Fermi level, and states are counted down to −12 eV, or −17 for W 5d. A shell may have gaps between its marks, so its centre is a mean and needn't be a level. Weight in a distant band can pull a mark far out, and the centre too.", "Densities of states are of both spins, and are converged to about 5%, except beside narrow peaks and in dips. Those at the Fermi level are averaged over about 0.1 eV, so beside a steep edge they take in its tail.", "The rest of the states lies in shells that aren't named, such as most elements' outer s, or in no orbital, as between the atoms. Most metals' empty p shells aren't projected on, so their neighbours' counts and shares take in part of that weight.", "These states are calculated without spin–orbit coupling, which would split Pt 5d and W 5d."], "values": {"filled_shells": {"W 5d": {"electrons_per_atom": 5.0, "centre_eV": -3.72, "lower_mark_eV": -6.4, "upper_mark_eV": -1.0}, "Ni 3d": {"electrons_per_atom": 8.8, "centre_eV": -2.32, "lower_mark_eV": -4.5, "upper_mark_eV": -0.9}, "Pt 5d": {"electrons_per_atom": 8.9, "centre_eV": -4.62, "lower_mark_eV": -6.4, "upper_mark_eV": -1.7}}, "states_at_the_fermi_level_per_eV_per_atom": 0.59, "mean_states_per_eV_per_atom_in_ranges_from_the_fermi_level": {"−1.5 to 0 eV": 0.96, "−0.3 to 0 eV": 0.53, "0 to 0.3 eV": 0.7, "0 to 1.5 eV": 0.77}, "shares_at_the_fermi_level_percent": {"Ni 3d": 38, "W 5d": 37, "Pt 5d": 13, "the rest": 12}, "states_at_the_fermi_level_per_eV_per_atom_of_its_element": {"W 5d": 0.86, "Ni 3d": 0.45, "Pt 5d": 0.3}}, "structure": {"cell": {"a": 9.242, "b": 4.312, "c": 5.161}, "sites": [["W", "4c", 0.0745, 0.25, 0.2347], ["Ni", "4c", 0.0769, 0.25, 0.7545], ["Ni", "4c", 0.3345, 0.25, 0.4985], ["Pt", "4c", 0.3298, 0.25, 0.9957]], "relaxed_in": "r²SCAN", "starting_structure": "a guess, made by putting other elements into another crystal's structure, and relaxing or resizing it with learned potentials"}, "ground_state": {"method": "r²SCAN", "program": "our DFT code", "energy_above_hull_meV_per_atom": 0, "magnetic_order": "none"}, "notes_on_the_results": {"notes": ["Within 1.5 eV of the Fermi level the density of states, per eV and atom and averaged over about 0.1 eV, is highest (1.66) at the lower end of that range. Within 1.5 eV of the Fermi level it is lowest (0.50) at −0.30 eV."]}, "run_times": {"this_property": ["Our DFT code, r²SCAN single point with density of states (16 atoms, 224 k-points, 1,365-point k-mesh for the density of states): 71 s on 16 vCPUs (Intel Xeon)."]}}